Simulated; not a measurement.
{"material": "P6/mmm HfB₂(10-11) on P4/nmm AgLaOS(001)", "family": "metals on semiconductors and insulators", "design": {"substrate": "AgLaOS", "film": "HfB2", "fit": 1}, "method": "One abrupt interface between two stoichiometric slabs in vacuum, at 0 K, with the film strained to the substrate. Indices are on the axes of each space group's standard setting. Each crystal was relaxed beforehand in r²SCAN+rVV10 in VASP. The learned potential PET-MAD ranked its faces and endings, and with D3 chose the arrangement, and but for magnetic metals and some other magnets set the film's thinning and inner displacements and each slab's far face, which DFT holds as they are. r²SCAN+rVV10 in our DFT code (PAW, 480 eV, dipole correction) relaxed up to 6 Å on each side of the interface, and the same atoms of each slab alone, for up to three pairs of endings. The values are those of the pair with the highest work of separation less the cost of its two cuts, which is the potential's less what the bare slabs gain in DFT. Band edges are those of the unstrained bulk crystals in HSE06, plus any spin–orbit shift from r²SCAN in VASP, lined up by the atoms' potentials in each slab's middle, and followed to the interface along any field there.", "check_against_measurements": {"summary": "The barriers were compared with published measurements on 249 pairs, whatever face was measured and with a pair's two barriers related by its measured gap, and were 0.45 eV off for electrons and 0.53 for holes (root mean square), with the largest misses on wide gaps. Their differences between two substrates under one metal beat predicting none, though for electrons only narrowly without the gaps of over 5 eV, but those between two metals on one substrate didn't: they were 0.44 eV off against 0.38, though 70% of those measured at 0.2 eV or more had the right sign. The works were compared with those of 62 pairs, mostly from liquid drops on ceramics or glass and then raised by 28% (the median by which the solid metals' calculated surface energies exceed their liquids' measured surface tensions), and were 0.76 J/m² too high on average, most of all on nitrides, SiC and diamond, and their differences were worse than predicting none (1.04 against 0.54 J/m²). The dipole is unchecked. Where two metals' barriers were calculated to differ by 0.65 eV or more, the measured difference was typically a third of that, so a ranking of metals is the calculation's, and may not hold in real contacts. The 25 electron barriers that were calculated at 0.6 eV or less, with 1.5 eV or more for holes, were 0.5 eV too low on average. About a fifth of the library was added after this comparison: most of its magnets, ordered alloys and semimetals, every crystal of over 24 atoms, and those with Pr, Nd or a noble gas. Eleven electron barriers with those metals, seven of them Cr's, were then 0.77 eV off, or 0.43 without Cr on BN, which was 2.2 eV too low. Three more were stopped unfinished.", "properties": {"electron barrier": {"bar": "missed, with an error in a change of substrate of 0.63 eV, against a bar of 0.40 and 1.31 for predicting no change", "least_change_taken_as_resolved": "0.65 eV"}, "hole barrier": {"bar": "missed, with an error in a change of substrate of 0.80 eV, against a bar of 0.40 and 1.71 for predicting no change", "least_change_taken_as_resolved": "0.8 eV"}}, "failed": {"a barrier's change between two metals on one substrate": "an error of 0.44 eV, against a bar of 0.40 and 0.38 for predicting no change", "work of separation": "an error in a change of 1.04 J/m², against a bar of 0.45 and 0.54 for predicting no change"}}, "known_limit": "Against measurements of liquid metals on crystals with a gap, this method's works of separation did worse than predicting no change. They are those of ideal, clean faces, and can be many times the measured ones, above all on diamond, SiC and nitrides.", "warnings": ["Nothing tests how far the two crystals would react in time, or whether this interface could be grown. Other faces, endings or oxygen contents can give very different values."], "caution": "Some of these results are doubtful; see the notes after them.", "substrate": {"formula": "AgLaOS", "space_group": "P4/nmm", "lattice_lengths_A": [4.052, 4.052, 9.009], "face": "(001)", "cells_in_the_ending": 1, "outer_planes_before_relaxing": "Ag, S at 1.7 Å (the cut goes through a plane of Ag₂, and leaves it partly filled, with Ag)", "on_the_relaxed_bare_face": "each element's outermost atom lies at a depth of 0.0 Å for S, 1.2 Å for Ag, 4.2 Å for La and 5.4 Å for O", "hse06_gap_eV": 2.39, "r2scan_rvv10_gap_without_spin_orbit_coupling_eV": 1.77, "spin_orbit_coupling_included": true, "bare_ionisation_energy_eV": 6.14, "bare_electron_affinity_eV": 3.74}, "film": {"formula": "HfB2", "space_group": "P6/mmm", "lattice_lengths_A": [3.133, 3.133, 3.475], "face": "(10-11)", "cells_in_the_ending": 1, "outer_planes_before_relaxing": "B, Hf at 0.4 Å, B at 0.7 Å, B at 2.1 Å", "on_the_relaxed_bare_face": "each element's outermost atom lies at a depth of 0.0 Å for B and 0.3 Å for Hf", "note": "The lattice lengths are the unstrained crystal's, and the bare levels the strained film's.", "bare_work_function_eV": 4.38}, "fit": "6 cells of HfB₂(10-11) on 5 of AgLaOS(001), with [1-210] along [120], in 82.1 Å² and 188 atoms; the film is strained by +2.8% and −3.6% in the plane and +0.4% along its normal", "values": {"electron_barrier_eV": 1.26, "hole_barrier_eV": 1.13, "work_of_separation_J_per_m2": 1.71, "shortest_distance_across_A": 2.23, "interface_dipole_eV": -0.63}, "standard_errors": {}, "definitions": {"electron_barrier_eV": "The substrate's conduction edge less the Fermi level.", "hole_barrier_eV": "The Fermi level less the substrate's valence edge.", "work_of_separation_J_per_m2": "The energy to part the interface into two relaxed slabs, with the film still strained.", "shortest_distance_across_A": "The shortest distance between an atom of the substrate and one of the film.", "interface_dipole_eV": "How far joining raises the film's levels against the substrate's, from where a common vacuum level puts them."}, "search": ["the learned potential PET-MAD, with D3's dispersion, relaxed 32 placings, and has a work of separation of 2.15 J/m² for this one", "AgLaOS ends, before relaxing and in one cell of its face, in Ag, S at 1.7 Å (the cut goes through a plane of Ag₂, and leaves it partly filled, with Ag)", "HfB₂ ends, before relaxing and in one cell of its face, in B, Hf at 0.4 Å, B at 0.7 Å, B at 2.1 Å"], "other_endings": [], "bonding": "shortest distance across 2.23 Å (B–Ag, the film's atom first); contacts within 1.17 times their covalent radii and 0.7 Å of both atoms' shortest: B–Ag 15.8 per nm² at 2.23–2.58 Å, Hf–S 1.2 per nm² at 2.58 Å, Hf–Ag 7.3 per nm² at 2.78–3.03 Å", "structure": {"cell_A": [[4.052, 8.104, 0.0], [-8.104, 4.052, 0.0], [0.0, 0.0, 44.8]], "symbols": "Ag S La O O La S Ag Ag S La O O La S Ag Ag S La O O La S Ag Ag S La O O La S Ag Ag S La O O La S Ag Ag S La O O La S Ag Ag S La O O La S Ag Ag S La O O La S Ag Ag S La O O La S Ag Ag S La O O La S Ag B Hf B B Hf B B Hf B B Hf B B Hf B B Hf B B Hf B B Hf B B Hf B B Hf B B Hf B B Hf B B Hf B B Hf B B Hf B B Hf B B Hf B B Hf B B Hf B B Hf B B Hf B B Hf B B Hf B B Hf B B Hf B B Hf B B Hf B B Hf B B Hf B B Hf B B Hf B B Hf B B Hf B B Hf B B Hf B B Hf B", "substrate_atoms": 80, "positions_from_the_learned_potential_A": [[-4.05, 4.05, 7.25], [-4.06, 6.07, 8.45], [-2.03, 4.05, 10.1], [-4.05, 4.05, 11.29], [-2.03, 6.08, 11.32], [-4.05, 6.08, 12.55], [-2.03, 4.05, 14.08], [-4.05, 4.05, 15.82], [-2.03, 6.08, 15.82], [-4.05, 6.08, 17.56], [-2.03, 4.05, 19.09], [-4.05, 4.05, 20.26], [-2.02, 6.09, 20.33], [-4.06, 6.04, 21.49], [-2.14, 4.08, 23.06], [-2.75, 6.09, 24.41], [-4.05, 8.1, 7.25], [-4.06, 10.12, 8.45], [-2.03, 8.1, 10.1], [-4.05, 8.1, 11.29], [-2.03, 10.13, 11.32], [-4.05, 10.13, 12.55], [-2.03, 8.1, 14.08], [-4.05, 8.1, 15.82], [-2.03, 10.13, 15.82], [-4.05, 10.13, 17.56], [-2.03, 8.1, 19.09], [-4.06, 8.11, 20.38], [-2.03, 10.11, 20.32], [-4.05, 10.17, 21.56], [-1.74, 8.12, 23.29], [-2.37, 10.51, 24.58], [-4.05, 12.15, 7.25], [-0.01, 2.02, 8.45], [-6.08, 4.05, 10.1], [4.05, 8.1, 11.29], [-6.08, 6.08, 11.32], [-0.0, 2.03, 12.55], [-6.08, 4.05, 14.08], [0.0, 0.0, 15.82], [-6.08, 6.08, 15.82], [-0.0, 2.03, 17.56], [-6.08, 4.05, 19.09], [-0.0, 0.0, 20.27], [-6.09, 6.11, 20.32], [-0.02, 2.01, 21.57], [-6.1, 4.07, 22.83], [-5.59, 5.68, 24.62], [0.0, 4.05, 7.25], [-0.01, 6.07, 8.45], [2.02, 4.05, 10.1], [-0.0, 4.05, 11.29], [2.03, 6.08, 11.32], [-0.0, 6.08, 12.55], [2.03, 4.05, 14.08], [-0.0, 4.05, 15.82], [2.03, 6.08, 15.82], [-0.0, 6.08, 17.56], [2.03, 4.05, 19.09], [0.02, 4.06, 20.37], [2.03, 6.06, 20.35], [0.01, 6.1, 21.57], [-6.04, 8.08, 23.83], [0.45, 7.71, 24.65], [0.0, 8.1, 7.25], [-0.01, 10.12, 8.45], [2.02, 8.1, 10.1], [-0.0, 8.1, 11.29], [-2.03, 2.03, 11.32], [-4.05, 2.03, 12.55], [2.03, 8.1, 14.08], [-0.0, 8.1, 15.82], [-2.03, 2.03, 15.82], [-4.05, 2.03, 17.56], [2.03, 8.1, 19.09], [0.0, 8.1, 20.3], [-2.02, 2.04, 20.29], [-4.03, 2.02, 21.56], [2.17, 8.14, 22.95], [-1.94, 2.19, 24.65], [1.87, 8.81, 37.55], [-0.5, 8.31, 37.29], [1.77, 7.17, 37.08], [2.82, 6.65, 35.53], [1.73, 8.88, 35.16], [-0.71, 8.41, 34.85], [0.3, 7.9, 33.4], [2.59, 6.76, 33.05], [1.47, 9.01, 32.7], [2.5, 8.49, 31.26], [0.04, 8.04, 30.92], [2.32, 6.89, 30.56], [-0.05, 9.77, 29.14], [2.24, 8.63, 28.81], [-0.21, 8.17, 28.45], [0.83, 7.65, 26.98], [-0.27, 9.88, 26.69], [2.07, 8.72, 26.43], [0.52, 6.11, 37.55], [-1.85, 5.61, 37.29], [0.42, 4.47, 37.08], [1.47, 3.94, 35.53], [0.38, 6.18, 35.16], [-2.06, 5.71, 34.85], [-1.05, 5.2, 33.4], [1.24, 4.06, 33.05], [0.12, 6.31, 32.7], [1.15, 5.79, 31.26], [-1.31, 5.34, 30.91], [0.97, 4.19, 30.55], [-1.4, 7.06, 29.13], [0.88, 5.92, 28.78], [-1.55, 5.45, 28.43], [-0.53, 4.94, 26.87], [-1.6, 7.19, 26.69], [0.68, 6.04, 26.4], [-2.86, 9.48, 37.55], [-5.23, 8.98, 37.29], [-2.96, 7.85, 37.08], [-1.91, 7.32, 35.53], [-2.99, 9.55, 35.16], [-5.44, 9.09, 34.85], [-4.43, 8.58, 33.4], [-2.14, 7.44, 33.05], [-3.26, 9.68, 32.7], [-2.23, 9.17, 31.26], [-4.69, 8.71, 30.9], [-2.41, 7.57, 30.57], [-4.78, 10.43, 29.1], [-2.5, 9.31, 28.8], [-4.95, 8.82, 28.37], [-3.92, 8.3, 26.91], [3.1, 6.5, 26.61], [-2.7, 9.39, 26.45], [-0.83, 3.41, 37.55], [-3.2, 2.91, 37.29], [-0.93, 1.77, 37.08], [0.12, 1.24, 35.53], [-0.97, 3.48, 35.16], [-3.41, 3.01, 34.85], [-2.4, 2.5, 33.4], [-0.12, 1.36, 33.05], [-1.23, 3.61, 32.7], [-0.2, 3.09, 31.26], [-2.66, 2.64, 30.92], [-0.38, 1.5, 30.56], [-2.74, 4.37, 29.13], [-0.46, 3.23, 28.8], [-2.91, 2.76, 28.45], [-1.87, 2.24, 27.02], [-2.95, 4.44, 26.66], [-0.64, 3.29, 26.42], [-4.21, 6.78, 37.55], [-6.58, 6.28, 37.29], [-4.31, 5.15, 37.08], [-3.26, 4.62, 35.53], [-4.34, 6.85, 35.16], [-6.79, 6.38, 34.85], [-5.78, 5.88, 33.4], [-3.49, 4.74, 33.05], [-4.61, 6.98, 32.7], [-3.58, 6.47, 31.26], [-6.04, 6.02, 30.9], [-3.76, 4.87, 30.56], [-6.12, 7.74, 29.09], [-3.83, 6.59, 28.79], [-6.29, 6.15, 28.38], [-5.24, 5.61, 26.95], [1.72, 3.85, 26.35], [-3.99, 6.68, 26.36], [-5.56, 4.08, 37.55], [-3.88, 11.69, 37.29], [-1.61, 10.55, 37.08], [-0.56, 10.02, 35.53], [-5.7, 4.15, 35.16], [-4.09, 11.79, 34.85], [-3.07, 11.28, 33.4], [-0.79, 10.14, 33.05], [-5.96, 4.28, 32.7], [-4.93, 3.77, 31.26], [-3.34, 11.42, 30.91], [-1.06, 10.27, 30.57], [-7.48, 5.05, 29.11], [-5.2, 3.91, 28.8], [-3.6, 11.54, 28.43], [-2.56, 11.03, 26.98], [0.39, 1.1, 26.66], [-5.35, 3.97, 26.42]], "relaxed_positions_A": [[-4.05, 4.05, 7.25], [-4.06, 6.07, 8.45], [-2.03, 4.05, 10.1], [-4.05, 4.05, 11.29], [-2.03, 6.08, 11.32], [-4.05, 6.08, 12.55], [-2.03, 4.05, 14.08], [-4.05, 4.05, 15.82], [-2.03, 6.08, 15.82], [-4.05, 6.08, 17.56], [-2.03, 4.05, 19.09], [-4.05, 4.05, 20.26], [-2.02, 6.09, 20.34], [-4.07, 6.04, 21.49], [-2.13, 4.08, 23.11], [-2.73, 6.13, 24.39], [-4.05, 8.1, 7.25], [-4.06, 10.12, 8.45], [-2.03, 8.1, 10.1], [-4.05, 8.1, 11.29], [-2.03, 10.13, 11.32], [-4.05, 10.13, 12.55], [-2.03, 8.1, 14.08], [-4.05, 8.1, 15.82], [-2.03, 10.13, 15.82], [-4.05, 10.13, 17.56], [-2.03, 8.1, 19.09], [-4.06, 8.11, 20.38], [-2.03, 10.11, 20.32], [-4.05, 10.16, 21.56], [-1.7, 8.17, 23.33], [-2.35, 10.57, 24.61], [-4.05, 12.15, 7.25], [-0.01, 2.02, 8.45], [-6.08, 4.05, 10.1], [4.05, 8.1, 11.29], [-6.08, 6.08, 11.32], [0.0, 2.03, 12.55], [-6.08, 4.05, 14.08], [0.0, 0.0, 15.82], [-6.08, 6.08, 15.82], [0.0, 2.03, 17.56], [-6.08, 4.05, 19.09], [-0.01, -0.0, 20.28], [-6.09, 6.1, 20.31], [-0.01, 2.03, 21.58], [-6.1, 4.06, 22.81], [-5.56, 5.57, 24.67], [0.0, 4.05, 7.25], [-0.01, 6.07, 8.45], [2.02, 4.05, 10.1], [-0.0, 4.05, 11.29], [2.03, 6.08, 11.32], [0.0, 6.08, 12.55], [2.03, 4.05, 14.08], [0.0, 4.05, 15.82], [2.03, 6.08, 15.82], [0.0, 6.08, 17.56], [2.03, 4.05, 19.09], [0.02, 4.07, 20.37], [2.03, 6.06, 20.37], [-0.0, 6.1, 21.58], [-6.01, 7.93, 23.76], [0.47, 7.76, 24.71], [0.0, 8.1, 7.25], [-0.01, 10.12, 8.45], [2.02, 8.1, 10.1], [-0.0, 8.1, 11.29], [-2.03, 2.03, 11.32], [-4.05, 2.03, 12.55], [2.03, 8.1, 14.08], [0.0, 8.1, 15.82], [-2.03, 2.03, 15.82], [-4.05, 2.03, 17.56], [2.03, 8.1, 19.09], [-0.0, 8.09, 20.31], [-2.02, 2.04, 20.3], [-4.02, 2.02, 21.57], [2.18, 8.19, 23.0], [-1.9, 2.18, 24.68], [1.85, 8.8, 37.6], [-0.52, 8.3, 37.34], [1.75, 7.17, 37.13], [2.8, 6.64, 35.58], [1.71, 8.87, 35.21], [-0.73, 8.41, 34.9], [0.28, 7.9, 33.45], [2.56, 6.76, 33.09], [1.45, 9.0, 32.75], [2.48, 8.49, 31.31], [0.02, 8.03, 30.96], [2.31, 6.88, 30.61], [-0.06, 9.76, 29.17], [2.22, 8.62, 28.85], [-0.22, 8.16, 28.47], [0.82, 7.63, 27.03], [-0.3, 9.88, 26.75], [2.06, 8.71, 26.44], [0.5, 6.1, 37.6], [-1.87, 5.6, 37.34], [0.4, 4.47, 37.13], [1.45, 3.94, 35.58], [0.36, 6.17, 35.21], [-2.08, 5.7, 34.9], [-1.07, 5.2, 33.45], [1.21, 4.06, 33.09], [0.1, 6.3, 32.75], [1.13, 5.79, 31.31], [-1.33, 5.33, 30.95], [0.96, 4.18, 30.61], [-1.41, 7.05, 29.15], [0.87, 5.9, 28.81], [-1.56, 5.44, 28.43], [-0.52, 4.92, 26.94], [-1.63, 7.2, 26.7], [0.68, 6.02, 26.42], [-2.88, 9.48, 37.6], [-5.25, 8.98, 37.34], [-2.98, 7.84, 37.13], [-1.93, 7.32, 35.58], [-3.02, 9.55, 35.21], [-5.46, 9.08, 34.9], [-4.45, 8.58, 33.45], [-2.16, 7.44, 33.09], [-3.28, 9.68, 32.75], [-2.25, 9.17, 31.31], [-4.71, 8.7, 30.94], [-2.42, 7.56, 30.61], [-4.8, 10.43, 29.14], [-2.52, 9.3, 28.84], [-4.98, 8.82, 28.4], [-3.91, 8.3, 26.95], [3.07, 6.5, 26.67], [-2.7, 9.38, 26.46], [-0.86, 3.4, 37.6], [-3.23, 2.9, 37.34], [-0.96, 1.76, 37.13], [0.1, 1.24, 35.58], [-0.99, 3.47, 35.21], [-3.43, 3.0, 34.9], [-2.42, 2.5, 33.45], [-0.14, 1.36, 33.09], [-1.25, 3.6, 32.75], [-0.22, 3.09, 31.31], [-2.68, 2.63, 30.96], [-0.39, 1.49, 30.61], [-2.76, 4.36, 29.14], [-0.47, 3.22, 28.83], [-2.92, 2.75, 28.47], [-1.87, 2.22, 27.06], [-2.97, 4.43, 26.65], [-0.63, 3.27, 26.43], [-4.23, 6.78, 37.6], [-6.6, 6.28, 37.34], [-4.33, 5.14, 37.13], [-3.28, 4.61, 35.58], [-4.37, 6.85, 35.21], [-6.81, 6.38, 34.9], [-5.8, 5.87, 33.45], [-3.51, 4.73, 33.09], [-4.63, 6.98, 32.75], [-3.6, 6.46, 31.31], [-6.05, 6.01, 30.94], [-3.77, 4.86, 30.6], [-6.14, 7.73, 29.13], [-3.85, 6.59, 28.81], [-6.3, 6.14, 28.4], [-5.24, 5.6, 26.99], [1.72, 3.83, 26.32], [-3.97, 6.66, 26.39], [-5.58, 4.08, 37.6], [-3.9, 11.68, 37.34], [-1.63, 10.54, 37.13], [-0.58, 10.02, 35.58], [-5.72, 4.15, 35.21], [-4.11, 11.78, 34.9], [-3.1, 11.28, 33.45], [-0.81, 10.14, 33.09], [-5.98, 4.28, 32.75], [-4.95, 3.76, 31.31], [-3.36, 11.41, 30.95], [-1.07, 10.26, 30.62], [-7.49, 5.04, 29.14], [-5.21, 3.9, 28.83], [-3.62, 11.54, 28.45], [-2.57, 11.01, 27.02], [0.36, 1.09, 26.7], [-5.36, 3.96, 26.42]], "largest_force_eV_per_A": 0.044}, "notes_on_the_results": {"warnings": ["AgLaOS's bare levels, and so the dipole, are those of its partly filled plane, and may be far from a real surface's. So may the line-up, where the crystals hardly bond.", "The joined cell has rearranged, moving an atom of Ag in AgLaOS by 2.3 Å, and another search could end elsewhere.", "Alone, the slab of AgLaOS has rearranged, moving an atom of Ag by 2.8 Å, much as in the joined cell. Its bare levels are that slab's, and the work is measured against it."]}, "run_times": ["structure search with the learned potential PET-MAD and D3 (188 atoms): 257 s on 16 vCPUs (AMD EPYC).", "r²SCAN+rVV10 potentials and edges of a bulk crystal in our DFT code (8 atoms): 13 s on 16 vCPUs (Intel Xeon).", "HSE06 band edges of a bulk crystal in our DFT code (8 atoms): 17 s on 16 vCPUs (Intel Xeon).", "r²SCAN+rVV10 relaxation of a slab in our DFT code, 3 runs (80 to 188 atoms): 55 to 510 s each on 16 vCPUs (AMD EPYC).", "r²SCAN+rVV10 single point of a slab in our DFT code, 3 runs (80 to 188 atoms): 153 to 599 s each on 16 vCPUs (AMD EPYC, Intel Xeon)."]}